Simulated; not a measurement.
{"material": "amorphous Si₉₀Y₁₀ oxynitride with 8% N", "family": "silicate, aluminate and oxynitride glasses", "design": {"Al": 0, "Mg": 0, "Sr": 0, "La": 0, "Y": 10, "Sc": 0, "Ta": 0, "Ti": 0, "nitrogen": 8}, "nominal_atomic_percent": {"Si": 31.3, "Y": 3.48, "O": 60.0, "N": 5.22}, "method": "One small cell of this glass, which a learned potential quenched from the melt. r²SCAN in the DFT code relaxed the atoms without spin, in a cell whose volume the potential had set, and HSE06 was run on the result. A gap lies between a cell's highest filled and lowest empty levels at Γ, so tail and defect states count. The formation energy is from the elements' crystals and O₂ and N₂ molecules, with no correction. The quench is many orders of magnitude faster than any real melt's, and the glass has no hydrogen or pores, so a deposited film may be denser or lighter. This composition may crystallise, unmix or lose nitrogen when it is really melted.", "check_against_measurements": "None of these values has been checked against measurements.", "atoms_in_the_cell": {"N": 5, "O": 49, "Si": 26, "Y": 3}, "shows_crystalline_order": false, "formation_energy_ev_per_atom": -2.796, "r2scan_gap_ev": 3.795, "hse06_gap_ev": 4.647, "relaxation": {"converged": true, "steps": 7, "energy_change_ev": -0.088, "largest_force_left_ev_per_angstrom": 0.038}, "structure_from_the_learned_potential": {"cubic_cell_side_angstrom": 10.608, "positions_angstrom": {"N": [[5.298, 7.441, 1.242], [4.885, 7.93, 6.968], [8.295, 5.499, 4.564], [1.959, 2.601, 2.988], [9.605, 9.574, 4.266]], "O": [[2.128, 1.382, 5.415], [3.962, 5.396, 10.436], [6.62, 9.467, 0.098], [6.594, 5.233, 2.626], [1.495, 10.581, 3.249], [4.068, 5.21, 2.45], [0.727, 8.011, 2.89], [9.93, 6.906, 8.979], [5.385, 3.564, 4.311], [6.104, 3.938, 9.972], [7.708, 2.586, 0.74], [9.447, 5.332, 6.981], [3.976, 0.681, 3.654], [6.539, 1.448, 5.613], [3.857, 8.294, 4.359], [5.886, 1.226, 10.341], [6.862, 9.524, 4.944], [4.444, 9.715, 9.169], [1.876, 4.338, 5.179], [1.156, 5.318, 2.848], [9.714, 8.061, 6.607], [10.023, 2.228, 0.747], [1.786, 2.843, 10.134], [9.097, 4.369, 2.152], [5.042, 5.407, 8.041], [2.087, 4.247, 7.723], [9.126, 4.72, 10.276], [7.214, 3.839, 6.325], [8.581, 10.484, 6.593], [10.333, 3.594, 4.242], [7.168, 6.427, 6.976], [3.265, 10.106, 6.904], [1.141, 6.458, 6.918], [5.329, 3.006, 1.73], [10.245, 10.165, 1.605], [4.009, 3.127, 8.854], [5.758, 6.59, 4.712], [0.615, 10.222, 6.561], [2.565, 6.993, 1.352], [6.242, 7.405, 9.226], [8.09, 7.187, 0.333], [7.408, 10.273, 2.596], [7.646, 7.757, 3.233], [4.145, 10.378, 1.056], [10.597, 6.577, 0.851], [3.471, 6.042, 5.917], [6.006, 10.318, 7.339], [7.867, 2.878, 3.929], [1.957, 1.532, 7.953]], "Si": [[2.495, 1.22, 3.856], [5.841, 6.794, 7.814], [9.403, 6.349, 10.415], [5.296, 4.237, 2.818], [0.231, 9.554, 3.007], [4.417, 7.256, 5.425], [4.041, 6.315, 1.199], [8.013, 5.265, 6.249], [7.022, 0.022, 6.151], [6.699, 2.933, 5.062], [5.173, 10.336, 10.453], [10.221, 6.716, 7.389], [4.72, 4.507, 9.32], [1.989, 0.484, 6.725], [9.836, 9.577, 6.017], [6.125, 2.701, 0.376], [8.92, 4.112, 3.728], [6.54, 7.752, 0.166], [2.39, 2.942, 8.663], [1.257, 3.946, 3.751], [9.078, 3.54, 0.784], [4.614, 9.503, 7.563], [7.036, 6.339, 3.753], [7.974, 9.281, 3.743], [1.113, 6.694, 2.001], [2.157, 5.264, 6.445]], "Y": [[1.411, 1.525, 1.113], [4.849, 9.505, 2.927], [8.383, 0.366, 0.872]]}}, "structure_relaxed_by_dft": {"cubic_cell_side_angstrom": 10.608, "positions_angstrom": {"N": [[5.301, 7.442, 1.254], [4.887, 7.935, 6.966], [8.253, 5.504, 4.567], [1.958, 2.605, 3.003], [9.618, 9.551, 4.281]], "O": [[2.099, 1.394, 5.435], [3.996, 5.386, 10.442], [6.657, 9.441, 0.1], [6.579, 5.232, 2.609], [1.48, 10.596, 3.241], [4.054, 5.19, 2.453], [0.749, 8.024, 2.879], [9.933, 6.909, 8.976], [5.388, 3.552, 4.288], [6.118, 3.921, 9.92], [7.724, 2.615, 0.738], [9.424, 5.327, 6.974], [3.955, 0.686, 3.674], [6.563, 1.434, 5.546], [3.806, 8.321, 4.388], [5.951, 1.202, 10.36], [6.878, 9.506, 4.939], [4.469, 9.731, 9.165], [1.873, 4.334, 5.182], [1.153, 5.327, 2.843], [9.704, 8.061, 6.633], [10.019, 2.229, 0.819], [1.741, 2.88, 10.13], [9.097, 4.426, 2.139], [5.026, 5.387, 8.025], [2.093, 4.249, 7.729], [9.17, 4.711, 10.265], [7.206, 3.824, 6.316], [8.586, 10.482, 6.602], [10.323, 3.618, 4.228], [7.152, 6.425, 6.979], [3.272, 10.115, 6.898], [1.118, 6.453, 6.905], [5.33, 3.011, 1.696], [10.217, 10.137, 1.61], [3.988, 3.103, 8.902], [5.72, 6.605, 4.692], [0.62, 10.209, 6.582], [2.588, 7.0, 1.353], [6.222, 7.369, 9.239], [8.093, 7.159, 0.326], [7.438, 10.268, 2.606], [7.621, 7.756, 3.219], [4.187, 10.371, 1.058], [0.01, 6.597, 0.844], [3.457, 6.046, 5.929], [5.996, 10.347, 7.306], [7.878, 2.897, 3.899], [1.956, 1.516, 7.986]], "Si": [[2.475, 1.223, 3.88], [5.817, 6.786, 7.817], [9.422, 6.345, 10.414], [5.293, 4.226, 2.799], [0.24, 9.553, 3.009], [4.382, 7.27, 5.422], [4.055, 6.304, 1.207], [7.986, 5.26, 6.248], [7.033, 0.019, 6.128], [6.71, 2.935, 5.03], [5.214, 10.317, 10.466], [10.207, 6.697, 7.388], [4.717, 4.492, 9.313], [1.992, 0.486, 6.74], [9.844, 9.567, 6.034], [6.146, 2.706, 0.349], [8.913, 4.145, 3.716], [6.54, 7.723, 0.174], [2.372, 2.948, 8.67], [1.251, 3.961, 3.753], [9.094, 3.56, 0.794], [4.618, 9.511, 7.559], [6.998, 6.337, 3.743], [7.991, 9.255, 3.746], [1.136, 6.704, 2.0], [2.145, 5.265, 6.449]], "Y": [[1.433, 1.56, 1.112], [4.857, 9.514, 2.964], [8.392, 0.38, 0.888]]}}, "run_times": ["a learned potential's quench at 7 K/ps in LAMMPS, 4 melts to a run, 4 runs (400 to 402 atoms): 3,418 to 4,530 s each on 4 vCPUs (AMD EPYC).", "a learned potential's quench of 6 small cells in LAMMPS (78 atoms): 182 s on 4 vCPUs (AMD EPYC).", "r²SCAN relaxation, 6 runs (78 to 83 atoms): 40 to 63 s each on 16 vCPUs (Intel Xeon).", "r²SCAN single point, 6 runs (78 to 83 atoms): 9 to 16 s each on 16 vCPUs (Intel Xeon).", "HSE06 single point, 6 runs (78 to 83 atoms): 21 to 36 s each on 16 vCPUs (Intel Xeon)."]}